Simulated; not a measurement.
{"subject": "Segregation of H to the Σ19 (116)[1-10] symmetric tilt boundary of Mo (bcc)", "series": ["Guests at the Σ19 (116)[1-10] symmetric tilt boundary of Mo (bcc), in which the guest changes", "H at the grain boundaries of Mo (bcc), in which the boundary changes", "H at the Σ19 (116)[1-10] symmetric tilt boundary of bcc metals, in which the host changes"], "method": "Plane-wave PAW r²SCAN, at a cutoff of 510 eV, with no spin–orbit coupling, zero-point energy or entropy. The periodic cell has 108 sites and one guest for every 0.61 nm² of the boundary, 8.2 Å from its images. Its size is fixed, and its second boundary, whose atoms are held, is 14.1 Å away. The learned potential PET-MAD proposed forms at the boundary from 78 starts. r²SCAN relaxed 7 of those forms, mostly the likeliest to be lowest. The perfect crystal, in a cell of 128 sites, was searched likewise. The starts had the guest both on sites and in holes, and an atom that it replaces goes to the perfect crystal. A guest beside a vacancy wasn't tried, and a large one may lie lower there. Relaxations ran to 0.015 eV/Å, looser than the program's default, on 6 k-points with a Gaussian smearing of 0.25 eV. Each energy is a single point on 32 k-points, at a smearing of 0.15 eV, with a search for lower electronic states, extrapolated to no smearing. In those the program solves a few k-points and interpolates to the rest, which isn't its default, and the search's trials take a coarser mesh. The other cells' meshes are about as dense. The other methods are such single points on r²SCAN's lowest structures, scaled to their own volume of Mo: PBEsol (480 eV, lengths × 0.9932) and RPBE (480 eV, lengths × 1.008). Neighbours are an element's atoms up to 1.25 times as far as its nearest. A segregation energy is a form's energy less that of the guest's lowest form in the perfect crystal, so a negative one means that the boundary binds it. Whether the guest would dissolve or precipitate isn't tested.", "known_errors": "In our tests on 14 cases in metals, twice the area moved the lowest segregation energy by 0.04 eV on average (6% of the mean size, and at most 0.20 eV), and the change in the work of separation by 0.05 eV on average (5% of the mean size, and at most 0.39 eV). Harder searches on other potentials found a form over 0.05 eV lower, in the bulk or at the boundary, in none of 40 random cases, and on the faces in 1 of 40.", "lab_check": "This sort missed its lab check, of segregation energies in metals. Differences between guests' enthalpies in one metal were off by 0.43 eV, or 139% of their measured size. The median of three of our higher-energy boundaries stood for a polycrystal. Ours is the lowest site's energy at 0 K, while a measurement is made hot, and averages over many sites.", "clean_boundary": {"method": "r²SCAN", "crystal": "bcc", "sigma": 19, "disorientation_deg": 26.53, "energy_J_m2": 2.155, "excess_volume_A": 0.3, "work_of_separation_J_m2": 4.65, "roomiest_hole_radius_A": 2.23, "roomiest_hole_radius_in_the_bulk_A": 1.76, "repeat_in_coincidence_cells": 1, "found_by": "A search of 2,052 trials on interatomic potentials, ranked by the learned PET-MAD, varied the grains' slide, the boundary's number of atoms and its repeat, at the crystal's composition. r²SCAN relaxed the lowest candidates, and this is the lowest of those that ended soundly, or the simplest that ties with it. Another form lies within 3% of its energy."}, "in_the_perfect_crystal": [{"form": "interstitial", "r²SCAN": {"nearest_site_of_the_clean_cell_A": 1.76, "guest_to_neighbours_A": {"Mo": [1.83, 1.83, 1.83, 1.83]}, "guest_Voronoi_volume_A3": 8.8, "largest_move_of_the_host_A": 0.07, "guest_Bader_charge_e": -0.56}}], "at_the_boundary": [{"form": "interstitial, 0.3 Å from the plane", "such_places_per_nm2": 6.54, "r²SCAN": {"nearest_site_of_the_clean_cell_A": 1.87, "guest_to_neighbours_A": {"Mo": [1.95, 1.95, 1.95, 1.97]}, "guest_Voronoi_volume_A3": 11.9, "largest_move_of_the_host_A": 0.08, "guest_Bader_charge_e": -0.54, "segregation_energy_eV": -0.98}}, {"form": "interstitial, 0.6 Å from the plane", "such_places_per_nm2": 3.27, "r²SCAN": {"nearest_site_of_the_clean_cell_A": 1.97, "guest_to_neighbours_A": {"Mo": [1.96, 2.07, 2.08, 2.24]}, "guest_Voronoi_volume_A3": 11.2, "largest_move_of_the_host_A": 0.04, "guest_Bader_charge_e": -0.45, "segregation_energy_eV": -0.93}}, {"form": "interstitial, 0.6 Å from the plane", "such_places_per_nm2": 6.54, "r²SCAN": {"nearest_site_of_the_clean_cell_A": 1.91, "guest_to_neighbours_A": {"Mo": [1.95, 2.09, 2.1, 2.14, 2.14]}, "guest_Voronoi_volume_A3": 11.7, "largest_move_of_the_host_A": 0.05, "guest_Bader_charge_e": -0.46, "segregation_energy_eV": -0.88}}, {"form": "interstitial, 1.1 Å from the plane", "such_places_per_nm2": 3.27, "r²SCAN": {"nearest_site_of_the_clean_cell_A": 2.0, "guest_to_neighbours_A": {"Mo": [1.99, 2.05, 2.1, 2.23, 2.44]}, "guest_Voronoi_volume_A3": 11.2, "largest_move_of_the_host_A": 0.06, "guest_Bader_charge_e": -0.45, "segregation_energy_eV": -0.85}}, {"form": "interstitial, 0.2 Å from the plane", "such_places_per_nm2": 6.54, "r²SCAN": {"nearest_site_of_the_clean_cell_A": 1.87, "guest_to_neighbours_A": {"Mo": [1.98, 1.99, 2.02, 2.2, 2.31]}, "guest_Voronoi_volume_A3": 11.7, "largest_move_of_the_host_A": 0.13, "guest_Bader_charge_e": -0.45, "segregation_energy_eV": -0.82}}, {"form": "interstitial, 2.3 Å from the plane", "such_places_per_nm2": 3.27, "r²SCAN": {"nearest_site_of_the_clean_cell_A": 1.27, "guest_to_neighbours_A": {"Mo": [2.02, 2.03, 2.19, 2.22, 2.34, 2.42]}, "guest_Voronoi_volume_A3": 11.0, "largest_move_of_the_host_A": 0.96, "guest_Bader_charge_e": -0.47, "segregation_energy_eV": -0.7}}], "lowest_form": {"segregation_energy_eV": {"r²SCAN": -0.98, "PBEsol": -0.94, "RPBE": -0.9}, "agreement": "The methods agree on the sign. In r²SCAN, PBEsol and RPBE the boundary binds the guest. They span 0.08 eV, or 8% of the largest."}, "cohesion": {"method": "The cell is parted at the weakest cut that was found for the clean boundary (others may be as weak) by 13 Å of vacuum, with a dipole correction, and relaxed. The change in the work of separation is the guest's energy on the faces less that in its lowest form at the boundary (Rice and Wang's measure), so a positive one strengthens it and a negative one embrittles it. This is ideal brittle parting, with no plasticity, and it matters only as far as the guest gathers there. r²SCAN relaxed 4 of the potential's forms on the faces.", "lab_check": "This sort passed its lab check, of the sign of a guest's effect on cohesion in metals. Most of those measurements are loose, and the size of the change is unchecked.", "with_the_guest_in_its_lowest_form_on_or_just_under_either_face": {"form": "added, 0.9 Å beyond the outermost plane of a face", "r²SCAN": {"guest_to_neighbours_A": {"Mo": [1.88, 1.9]}, "largest_move_of_the_host_A": 0.08, "guest_Bader_charge_e": -0.48, "change_in_work_function_eV": 0.11, "segregation_energy_eV": -1.32}, "change_in_work_of_separation_eV_per_guest": {"r²SCAN": -0.34, "PBEsol": -0.27, "RPBE": -0.36}, "at_this_coverage": {"r²SCAN": {"J_m2": -0.09, "percent_of_the_clean_work": -1.9}}, "agreement": "The methods agree on the sign. In r²SCAN, PBEsol and RPBE it lowers the work of separation of the boundary. They span 0.09 eV, or 25% of the largest."}, "with_the_guest_left_where_that_cut_finds_it": {"form": "added, 0.5 Å beyond the outermost plane of a face", "r²SCAN": {"guest_to_neighbours_A": {"Mo": [1.89, 1.89]}, "largest_move_of_the_host_A": 0.11, "guest_Bader_charge_e": -0.48, "change_in_work_function_eV": 0.08, "segregation_energy_eV": -1.27}, "change_in_work_of_separation_eV_per_guest": {"r²SCAN": -0.29, "PBEsol": -0.28, "RPBE": -0.32}, "at_this_coverage": {"r²SCAN": {"J_m2": -0.08, "percent_of_the_clean_work": -1.6}}, "agreement": "The methods agree on the sign. In r²SCAN, PBEsol and RPBE it lowers the work of this parting, which isn't the easiest. They span 0.04 eV, or 12% of the largest."}}, "structure": {"about": "The lowest form at the boundary, relaxed in r²SCAN, in Å, from the guest outwards. The boundary is normal to z.", "cell": [[4.456, 6.867, 0.0], [-4.456, 6.867, 0.0], [0.0, 0.0, 28.196]], "atoms": "H 0.00 0.00 0.00; Mo -1.19 -0.66 -1.39; Mo -1.18 1.32 0.82; Mo 1.10 -0.85 1.37; Mo 1.08 1.43 -0.82; Mo 1.07 -0.31 -2.91; Mo 1.08 1.60 2.49; Mo -1.16 -0.52 2.94; Mo -1.17 1.83 -2.42; Mo -1.17 -3.18 -0.64; Mo 3.29 -0.64 -1.35; Mo 1.06 -2.81 -2.02; Mo 3.30 1.29 0.77; Mo 1.06 -3.39 0.75; Mo 1.06 3.48 0.75; Mo -3.39 -0.83 1.33; Mo -3.39 1.41 -0.78; Mo -1.16 -3.03 2.13; Mo -1.16 3.71 -0.63; Mo 3.31 -0.52 2.93; Mo -1.17 -2.45 -3.52; Mo -3.40 -0.31 -2.90; Mo -3.38 1.59 2.47; Mo -1.16 3.84 2.14; Mo 1.07 -2.67 3.59; Mo -1.17 0.05 -4.48; Mo -1.16 1.99 4.02; Mo 1.07 -0.16 4.51; Mo 1.06 2.21 -3.95; Mo 1.06 4.06 -2.02; Mo 1.06 -2.11 -5.01; Mo 3.29 0.05 -4.47; Mo 1.07 4.20 3.59; Mo -3.39 -0.16 4.51; Mo -1.16 -2.33 5.08; Mo -1.17 -5.05 -2.42; Mo -1.17 4.42 -3.52; Mo 1.06 0.41 -5.99; Mo 1.07 2.36 5.56; Mo -1.16 0.18 6.04; Mo -1.17 2.58 -5.49; Mo 1.06 -4.65 -3.95; Mo -1.16 -4.88 4.01; Mo -1.17 -1.74 -6.53; Mo 3.30 0.19 6.04; Mo -3.39 0.41 -5.99; Mo -1.16 4.54 5.08; Mo 1.07 -1.97 6.59; Mo 1.06 4.75 -5.01; Mo -1.17 -4.29 -5.50; Mo 1.07 -4.51 5.56; Mo 3.29 -1.74 -6.53; Mo -1.17 0.78 -7.53; Mo 1.07 0.55 7.58; Mo -1.16 2.72 7.09; Mo 1.06 2.95 -7.03; Mo 1.06 -3.92 -7.03; Mo 3.29 0.78 -7.53; Mo 1.06 -1.37 -8.08; Mo 1.07 4.90 6.59; Mo -1.16 -4.14 7.09; Mo -3.39 0.55 7.58; Mo -1.16 -1.60 8.13; Mo -3.39 -1.37 -8.08; Mo 3.30 -1.60 8.13; Mo 1.06 1.14 -9.03; Mo 1.07 3.09 8.62; Mo -1.16 0.91 9.11; Mo -1.16 3.32 -8.56; Mo -1.16 -3.54 -8.56; Mo 1.07 -3.78 8.62; Mo -3.39 1.14 -9.03; Mo 3.30 0.91 9.11; Mo -1.17 -1.02 -9.61; Mo 1.07 -1.26 9.65; Mo 3.29 -1.02 -9.61; Mo -3.39 -1.26 9.65; Mo 1.06 -3.17 -10.10; Mo -1.16 1.48 -10.52; Mo 1.07 1.24 10.60; Mo -1.16 -3.42 10.17; Mo -1.16 3.45 10.17; Mo 1.06 3.70 -10.10; Mo 3.29 1.48 -10.52; Mo -3.39 1.24 10.60; Mo 1.06 -0.66 -11.20; Mo -1.16 -0.90 11.22; Mo -3.39 -0.66 -11.20; Mo 3.30 -0.90 11.22; Mo -1.16 -2.76 -11.64; Mo 1.07 -3.03 11.69; Mo 1.07 1.85 -11.96; Mo -1.16 1.59 12.10; Mo 1.07 3.83 11.69; Mo -1.16 4.10 -11.64; Mo 3.29 1.59 12.10; Mo 1.07 -0.57 12.76; Mo -1.16 -0.35 -12.80; Mo 1.07 -5.01 -11.96; Mo -3.39 -0.57 12.76; Mo 3.29 -0.35 -12.80; Mo -1.16 2.21 -13.34; Mo 1.07 -2.48 -13.33; Mo -1.16 -2.62 13.30; Mo 1.07 1.95 13.47; Mo -1.16 4.25 13.30; Mo 1.07 4.39 -13.33; Mo -1.16 -4.65 -13.34; Mo 1.07 -4.92 13.47"}, "run_times": ["relaxations with the learned potential PET-MAD, which propose the guest's sites, 3 runs (108 to 128 atoms): 63 to 236 s each on 16 vCPUs (AMD EPYC).", "r²SCAN relaxation, 18 runs (108 to 129 atoms): 151 to 1,408 s each on 8 vCPUs (AMD EPYC, Intel Xeon).", "r²SCAN single point, with a search for lower electronic states, in the DFT code, 5 runs (108 to 129 atoms): 35 to 61 s each on one H200.", "PBEsol stresses of the perfect crystal, for its lattice, in the DFT code (1 atoms): 5 s on 16 vCPUs (AMD EPYC).", "PBEsol single point, with a search for lower electronic states, in the DFT code, 5 runs (108 to 129 atoms): 26 to 30 s each on one H200.", "PBEsol single point, with a search for lower electronic states, in the DFT code, 2 runs (109 to 128 atoms): 269 to 390 s each on 16 vCPUs (AMD EPYC).", "RPBE stresses of the perfect crystal, for its lattice, in the DFT code (1 atoms): 4 s on 16 vCPUs (AMD EPYC).", "RPBE single point, with a search for lower electronic states, in the DFT code, 5 runs (108 to 129 atoms): 20 to 30 s each on one H200.", "RPBE single point, with a search for lower electronic states, in the DFT code, 2 runs (109 to 128 atoms): 164 to 439 s each on 16 vCPUs (AMD EPYC).", "r²SCAN single point, with a search for lower electronic states, in the DFT code, 7 runs (108 to 109 atoms): 501 to 700 s each on 16 vCPUs (AMD EPYC, Intel Xeon).", "r²SCAN relaxation, in which at least one calculation stopped for want of memory, 2 runs: 735 to 1,085 s each on 8 vCPUs (AMD EPYC).", "r²SCAN relaxation, 2 runs (108 atoms): 16 to 20 s each on one H200."]}